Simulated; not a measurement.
{"formula": "Ru2SnP", "space_group": "Pmmn", "property": "Bader charges", "method": {"name": "r²SCAN, with Bader's analysis of the density", "program": "our DFT code", "known_error": "In our tests on over 100 crystals, our DFT code's and VASP's mean charges of an element differed by 0.01 e in the median, and by about 0.3 e at most, in perchlorates, where our DFT code's match a calculation with all the electrons."}, "notes": ["A Bader charge is not an oxidation state: in a salt it's usually smaller, and in an alloy it also counts how the atoms share the space.", "Our own script averages the atoms' charges, and gives any maximum of the density on a bond between two like atoms of a non-metal or metalloid to those atoms.", "Electrons between the atoms, as in an electride, count as an atom's unless the density has a maximum there.", "The values leave out spin–orbit coupling."], "values": {"mean_charges_e": {"Ru": -0.18, "Sn": 0.47, "P": -0.11}, "mean_basin_volumes_Å3": {"Ru": 16.1, "Sn": 19.5, "P": 12.9}}, "structure": {"origin_choice": 2, "cell": {"a": 3.464, "b": 5.766, "c": 6.461}, "sites": [["Ru", "4e", 0.25, 0.0067, 0.1873], ["Sn", "2a", 0.25, 0.25, 0.5596], ["P", "2b", 0.25, 0.75, 0.9076]], "relaxed_in": "r²SCAN", "starting_structure": "a guess, made by putting other elements into another crystal's structure, and relaxing or resizing it with learned potentials"}, "ground_state": {"method": "r²SCAN", "program": "our DFT code", "energy_above_hull_meV_per_atom": 0, "magnetic_order": "none"}, "run_times": {"this_property": ["Our DFT code, r²SCAN single point with Bader charges (8 atoms, 720 k-points): 27 s on 4 vCPUs (AMD EPYC)."]}}